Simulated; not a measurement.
{"series": "Adsorption of Ru(EtCp)2 on monoclinic ZrO₂(-111)", "what_changes": "how the surface is ended", "about": "These values are gathered from the members' own records, and the series may have further members that aren't given here. A pair of members is compared in the methods that have both. The methods disagree on it if two put it in opposite orders, each by more than any stated margin, and it's otherwise too close to tell if one is within that margin. Signs are counted likewise. A percentage is null where the mean size is within the margin. Agreement between methods doesn't show that they're right.", "quantities": [{"quantity": "adsorption energy, in eV", "methods_and_checks": ["Plane-wave PAW DFT, with one adsorbate in a periodic slab's cell. A learned potential proposed the poses, r²SCAN+rVV10 relaxed the best, and the other functionals took its lowest structure, which they relaxed again on metals and left as it was elsewhere, so another form may be lower in them. Each value is for the lowest structure found in which the adsorbate stays whole, counted from the clean slab and the free adsorbate, and is negative for binding. A member that reacted in every start, or in effect in its lowest structure, is missing. Reactions weren't searched for and no barrier was calculated, so a member with no remark on a lower product may be only metastable too. Members can also differ in their cell, as each one's coverage shows, and unlike surfaces in their slab's thickness and in how fully they're ended."], "members": [{"member": "bare monoclinic ZrO₂(-111)", "note": "0.8 per nm²; C bonded to the surface's Zr at 2.80 Å; its class is unchecked against measurements", "r²SCAN+rVV10": -1.24, "rev-vdW-DF2": -0.97, "RPBE-D3": -1.05, "HSE06-D3": -1.46, "ωB97M-V": -1.34}, {"member": "fluorinated monoclinic ZrO₂(-111), with 18.0 F per nm²", "note": "0.8 per nm²; no bond to the surface; counted from a metastable form of the clean slab; its class is unchecked against measurements", "r²SCAN+rVV10": -0.78, "rev-vdW-DF2": -0.58, "RPBE-D3": -0.61, "HSE06-D3": -0.87, "ωB97M-V": -0.84}, {"member": "hydroxylated monoclinic ZrO₂(-111), with 4.5 bridging OH per nm²", "note": "0.8 per nm²; C bonded to the surface's Zr at 2.89 Å; its class is unchecked against measurements", "r²SCAN+rVV10": -1.06, "rev-vdW-DF2": -0.84, "RPBE-D3": -0.98, "HSE06-D3": -1.24, "ωB97M-V": -1.16}], "agreement": {"margin": 0.05, "all methods": {"on_each_member's_sign": {"agree": 3, "disagree": 0}, "on_each_pair's_order": {"agree": 3, "disagree": 0}}, "rev-vdW-DF2 against r²SCAN+rVV10": {"on_each_member's_sign": {"agree": 3, "disagree": 0}, "on_each_pair's_order": {"agree": 3, "disagree": 0}, "mean_difference": 0.23, "mean_absolute_difference_as_percent_of_the_mean_size": 22.4, "mean_absolute_difference_in_changes_between_members_as_percent_of_their_mean_size": 15.2}, "RPBE-D3 against r²SCAN+rVV10": {"on_each_member's_sign": {"agree": 3, "disagree": 0}, "on_each_pair's_order": {"agree": 3, "disagree": 0}, "mean_difference": 0.147, "mean_absolute_difference_as_percent_of_the_mean_size": 14.3, "mean_absolute_difference_in_changes_between_members_as_percent_of_their_mean_size": 23.9}, "HSE06-D3 against r²SCAN+rVV10": {"on_each_member's_sign": {"agree": 3, "disagree": 0}, "on_each_pair's_order": {"agree": 3, "disagree": 0}, "mean_difference": -0.163, "mean_absolute_difference_as_percent_of_the_mean_size": 15.9, "mean_absolute_difference_in_changes_between_members_as_percent_of_their_mean_size": 28.3}, "ωB97M-V against r²SCAN+rVV10": {"on_each_member's_sign": {"agree": 3, "disagree": 0}, "on_each_pair's_order": {"agree": 3, "disagree": 0}, "mean_difference": -0.0867, "mean_absolute_difference_as_percent_of_the_mean_size": 8.4, "mean_absolute_difference_in_changes_between_members_as_percent_of_their_mean_size": 8.7}}}]}